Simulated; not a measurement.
{"series": "Wet etching of Ga(OH)₂(H₂O)–PH₂ by HF", "what_changes": "the number of explicit waters", "about": "These values are gathered from the members' own records, and the series may have further members that aren't given here. A pair of members is compared in the methods that have both. The methods disagree on it if two put it in opposite orders, each by more than any stated margin, and it's otherwise too close to tell if one is within that margin. Signs are counted likewise. A percentage is null where the mean size is within the margin. Agreement between methods doesn't show that they're right.", "quantities": [{"quantity": "the free-energy barrier at 25 °C, in kJ/mol, as the largest rise from the separate reactants, their complex or an intermediate", "methods_and_checks": ["Each cluster is a free molecule, whose name gives the bond that breaks after a dash, or as atoms 1 and 2 of its SMILES, and one step's rate isn't a film's etch rate. The functionals' values are def2-TZVPD single points by PySCF 2.15.1, in SMD water unless another continuum is named, on B3LYP-D4's structures, which a learned potential proposed, and with B3LYP-D4's vibrations. Any CCSD(T) is Psi4 1.11's DLPNO, with MP2's correction to the basis limit and ωB97M-V's solvation. The separate reactants are the cluster alone, and the etchant with its waters, each at 1 mol/L but for water, which is pure. Every method's barrier is along the path whose top is the lowest found by ωB97M-V, though it may start from a minimum beside that path, and every method's highest free energy is on that same path, which needn't be the lowest by the other methods. These calculations missed their check against measurements. ωB97M-V's barriers are 13 kJ/mol (17%) off on average for molecules in water, and order 49 of 53 clearly different pairs rightly, but its differences are about as far off as the measured ones are large. Against films' etch rates it's 27 kJ/mol (30%) off for Si, Ge and their compounds, and 44 (54%) too low for metals' oxides. It orders only 24 of 35 clear pairs of films rightly, and wrongly makes nitride faster than silica in dilute HF, and Ge slower than Si in H₂O₂.", "A metal starts with at most four neighbours here, fewer than it has in many solids, and so may react far more easily than its film. Its levels include its uptake of water, which is taken to be fast, so they aren't like for like with a nonmetal's. It can take up only the case's own few waters, which it shares with any second metal, so it may still have too few."], "members": [{"member": "no further water molecules", "note": "Binding first.", "ωB97M-V": 81.0, "PBE0-D3(BJ)": 67.9, "r²SCAN-D4": 63.0, "LC-ωPBE-D3(BJ)": 65.8, "CCSD(T)": 82.7, "ωB97M-V in C-PCM": 82.2}, {"member": "1 further water molecule", "note": "Binding first.", "ωB97M-V": 69.9, "PBE0-D3(BJ)": 57.7, "r²SCAN-D4": 53.9, "LC-ωPBE-D3(BJ)": 55.0, "CCSD(T)": 71.4, "ωB97M-V in C-PCM": 72.5}, {"member": "2 further water molecules", "note": "Binding first.", "ωB97M-V": 70.4, "PBE0-D3(BJ)": 57.0, "r²SCAN-D4": 54.0, "LC-ωPBE-D3(BJ)": 53.9, "CCSD(T)": 71.9, "ωB97M-V in C-PCM": 67.9}, {"member": "3 further water molecules", "note": "Direct.", "ωB97M-V": 75.3, "r²SCAN-D4": 63.1, "LC-ωPBE-D3(BJ)": 60.4, "CCSD(T)": 75.0}, {"member": "4 further water molecules", "note": "Binding first.", "ωB97M-V": 73.3, "r²SCAN-D4": 63.3, "LC-ωPBE-D3(BJ)": 56.8, "ωB97M-V in C-PCM": 80.2}, {"member": "6 further water molecules", "note": "Binding first.", "ωB97M-V": 71.9, "PBE0-D3(BJ)": 62.0, "r²SCAN-D4": 57.9, "LC-ωPBE-D3(BJ)": 56.6, "ωB97M-V in C-PCM": 77.3}]}, {"quantity": "the path's highest free energy above the separate reactants at 25 °C, in kJ/mol", "methods_and_checks": ["Each cluster is a free molecule, whose name gives the bond that breaks after a dash, or as atoms 1 and 2 of its SMILES, and one step's rate isn't a film's etch rate. The functionals' values are def2-TZVPD single points by PySCF 2.15.1, in SMD water unless another continuum is named, on B3LYP-D4's structures, which a learned potential proposed, and with B3LYP-D4's vibrations. Any CCSD(T) is Psi4 1.11's DLPNO, with MP2's correction to the basis limit and ωB97M-V's solvation. The separate reactants are the cluster alone, and the etchant with its waters, each at 1 mol/L but for water, which is pure. Every method's barrier is along the path whose top is the lowest found by ωB97M-V, though it may start from a minimum beside that path, and every method's highest free energy is on that same path, which needn't be the lowest by the other methods. These calculations missed their check against measurements. ωB97M-V's barriers are 13 kJ/mol (17%) off on average for molecules in water, and order 49 of 53 clearly different pairs rightly, but its differences are about as far off as the measured ones are large. Against films' etch rates it's 27 kJ/mol (30%) off for Si, Ge and their compounds, and 44 (54%) too low for metals' oxides. It orders only 24 of 35 clear pairs of films rightly, and wrongly makes nitride faster than silica in dilute HF, and Ge slower than Si in H₂O₂.", "A metal starts with at most four neighbours here, fewer than it has in many solids, and so may react far more easily than its film. Its levels include its uptake of water, which is taken to be fast, so they aren't like for like with a nonmetal's. It can take up only the case's own few waters, which it shares with any second metal, so it may still have too few."], "members": [{"member": "no further water molecules", "ωB97M-V": 41.9, "PBE0-D3(BJ)": 25.5, "r²SCAN-D4": 16.4, "LC-ωPBE-D3(BJ)": 27.9, "CCSD(T)": 50.9, "ωB97M-V in C-PCM": 37.5}, {"member": "1 further water molecule", "ωB97M-V": 43.8, "PBE0-D3(BJ)": 27.3, "r²SCAN-D4": 20.3, "LC-ωPBE-D3(BJ)": 30.4, "CCSD(T)": 51.6, "ωB97M-V in C-PCM": 37.5}, {"member": "2 further water molecules", "ωB97M-V": 45.5, "PBE0-D3(BJ)": 27.7, "r²SCAN-D4": 20.0, "LC-ωPBE-D3(BJ)": 32.9, "CCSD(T)": 53.2, "ωB97M-V in C-PCM": 36.6}, {"member": "3 further water molecules", "ωB97M-V": 43.5, "r²SCAN-D4": 24.6, "LC-ωPBE-D3(BJ)": 28.3, "CCSD(T)": 48.4}, {"member": "4 further water molecules", "ωB97M-V": 42.3, "r²SCAN-D4": 24.3, "LC-ωPBE-D3(BJ)": 28.3, "ωB97M-V in C-PCM": 40.9}, {"member": "6 further water molecules", "ωB97M-V": 41.0, "PBE0-D3(BJ)": 27.5, "r²SCAN-D4": 20.2, "LC-ωPBE-D3(BJ)": 31.3, "ωB97M-V in C-PCM": 37.6}]}]}